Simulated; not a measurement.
{"series": "In clusters on bare monoclinic HfO₂(-111)", "what_changes": "the number of atoms", "about": "These values are gathered from the members' own records, and the series may have further members that aren't given here. A pair of members is compared in the methods that have both. The methods disagree on it if two put it in opposite orders, each by more than any stated margin, and it's otherwise too close to tell if one is within that margin. Signs are counted likewise. A percentage is null where the mean size is within the margin. Agreement between methods doesn't show that they're right.", "quantities": [{"quantity": "binding of the last atom, against a lone adatom, in eV", "methods_and_checks": ["Slab DFT in our DFT code, on the lowest flat and heaped clusters that a search with learned potentials and DFT found. Each semilocal method relaxed those, and any hybrid's or VASP's values are single points. A positive binding is a gain. One that breaks or much stretches a bond of the slab counts as reacted, and is used only where no other was found, or where most clusters react. A cluster is heaped if an atom sits on top of others, or stands over 1.2 Å above one and clearly further from the slab, so an upright one counts. Any other is called flat, and can be tilted, puckered or even three-dimensional. Either may be a saddle. This method missed our own marks against measurements. In r²SCAN+rVV10, dimers' binding on metals had a median error of 47% (0.09 eV; always guessing the measured median gives 34%), too strong in 6 of 14, with the right sign in 10 of 11 changes over 0.1 eV. Lone atoms' binding, nearly all on metals, had a median error of 26% (0.53 eV; always guessing the measured median gives 15%), too strong in 21 of 26, with the right sign in 48 of 62 changes over 0.1 eV. Whether the flat cluster of six is the lower gave the observed wetting in 50 of 59 pairs, and wrongly said 'wets' in 9 and 'does not wet' in 0, while guessing that metals alone are wetted gets 50. No nitride, silica or passivated face was among these. The search can miss a form's lowest cluster, and the slab, its mesh or a sheet's cell can be too small. A search of twice the effort from another seed, on 25 random pairs whose surface mostly stays intact, ended over 0.1 eV lower for 8 of 129 structures and as much higher for 1 (by at most 1.2 eV, or 11% of that one's binding against free atoms). It found 6 forms that the first hadn't, and missed 3. With a denser mesh (and a metal one layer thicker) or a wider sheet, the binding per atom of 12 clusters of four against free atoms moved by at most 0.09 eV (2%). Heaped less flat moved by at most 0.11 eV (10% of its mean size), but for one case whose new search missed the lowest heap, by 2.0 eV."], "members": [{"member": "2 atoms", "r²SCAN+rVV10": 0.45, "PBEsol": 0.63, "rev-vdW-DF2": 0.54, "HSE06+D3(BJ)": 0.57}, {"member": "3 atoms", "r²SCAN+rVV10": 0.78, "PBEsol": 0.74, "rev-vdW-DF2": 0.65}, {"member": "4 atoms", "r²SCAN+rVV10": 0.61, "PBEsol": 0.74, "rev-vdW-DF2": 0.82}, {"member": "5 atoms", "note": "Its flat form's atoms differ in height by 0.8 Å, so that form isn't a level layer. Its own record lists doubts.", "r²SCAN+rVV10": 0.89, "PBEsol": 1.0, "rev-vdW-DF2": 0.77}, {"member": "6 atoms", "note": "Its flat form's atoms differ in height by 0.9 Å, so that form isn't a level layer. Its own record lists doubts.", "r²SCAN+rVV10": 0.84, "PBEsol": 0.89, "rev-vdW-DF2": 0.85}], "agreement": {"margin": 0.05, "all methods": {"on_each_member's_sign": {"agree": 5, "disagree": 0}, "on_each_pair's_order": {"agree": 6, "disagree": 2, "too_close_to_tell": 2}}, "PBEsol against r²SCAN+rVV10": {"on_each_member's_sign": {"agree": 5, "disagree": 0}, "on_each_pair's_order": {"agree": 8, "disagree": 0, "too_close_to_tell": 2}, "mean_difference": 0.086, "mean_absolute_difference_as_percent_of_the_mean_size": 14.3, "mean_absolute_difference_in_changes_between_members_as_percent_of_their_mean_size": 46.8}, "rev-vdW-DF2 against r²SCAN+rVV10": {"on_each_member's_sign": {"agree": 5, "disagree": 0}, "on_each_pair's_order": {"agree": 6, "disagree": 1, "too_close_to_tell": 3}, "mean_difference": 0.012, "mean_absolute_difference_as_percent_of_the_mean_size": 15.7, "mean_absolute_difference_in_changes_between_members_as_percent_of_their_mean_size": 80.2}}}, {"quantity": "heaped less flat, for the whole cluster (positive if flat is lower), in eV", "methods_and_checks": ["Slab DFT in our DFT code, on the lowest flat and heaped clusters that a search with learned potentials and DFT found. Each semilocal method relaxed those, and any hybrid's or VASP's values are single points. A positive binding is a gain. One that breaks or much stretches a bond of the slab counts as reacted, and is used only where no other was found, or where most clusters react. A cluster is heaped if an atom sits on top of others, or stands over 1.2 Å above one and clearly further from the slab, so an upright one counts. Any other is called flat, and can be tilted, puckered or even three-dimensional. Either may be a saddle. This method missed our own marks against measurements. In r²SCAN+rVV10, dimers' binding on metals had a median error of 47% (0.09 eV; always guessing the measured median gives 34%), too strong in 6 of 14, with the right sign in 10 of 11 changes over 0.1 eV. Lone atoms' binding, nearly all on metals, had a median error of 26% (0.53 eV; always guessing the measured median gives 15%), too strong in 21 of 26, with the right sign in 48 of 62 changes over 0.1 eV. Whether the flat cluster of six is the lower gave the observed wetting in 50 of 59 pairs, and wrongly said 'wets' in 9 and 'does not wet' in 0, while guessing that metals alone are wetted gets 50. No nitride, silica or passivated face was among these. The search can miss a form's lowest cluster, and the slab, its mesh or a sheet's cell can be too small. A search of twice the effort from another seed, on 25 random pairs whose surface mostly stays intact, ended over 0.1 eV lower for 8 of 129 structures and as much higher for 1 (by at most 1.2 eV, or 11% of that one's binding against free atoms). It found 6 forms that the first hadn't, and missed 3. With a denser mesh (and a metal one layer thicker) or a wider sheet, the binding per atom of 12 clusters of four against free atoms moved by at most 0.09 eV (2%). Heaped less flat moved by at most 0.11 eV (10% of its mean size), but for one case whose new search missed the lowest heap, by 2.0 eV."], "members": [{"member": "3 atoms", "r²SCAN+rVV10": 0.69, "PBEsol": 0.55, "rev-vdW-DF2": 0.52}, {"member": "4 atoms", "r²SCAN+rVV10": 0.31, "PBEsol": 0.2, "rev-vdW-DF2": 0.36, "HSE06+D3(BJ)": 0.37}, {"member": "5 atoms", "note": "Its flat form's atoms differ in height by 0.8 Å, so that form isn't a level layer. Its own record lists doubts.", "r²SCAN+rVV10": 0.38, "PBEsol": 0.36, "rev-vdW-DF2": 0.33}, {"member": "6 atoms", "note": "Its flat form's atoms differ in height by 0.9 Å, so that form isn't a level layer. Its own record lists doubts.", "r²SCAN+rVV10": 0.24, "PBEsol": 0.12, "rev-vdW-DF2": 0.21, "HSE06+D3(BJ)": 0.16}], "agreement": {"margin": 0.05, "all methods": {"on_each_member's_sign": {"agree": 4, "disagree": 0}, "on_each_pair's_order": {"agree": 5, "disagree": 0, "too_close_to_tell": 1}}, "PBEsol against r²SCAN+rVV10": {"on_each_member's_sign": {"agree": 4, "disagree": 0}, "on_each_pair's_order": {"agree": 6, "disagree": 0}, "mean_difference": -0.0975, "mean_absolute_difference_as_percent_of_the_mean_size": 24.1, "mean_absolute_difference_in_changes_between_members_as_percent_of_their_mean_size": 26.1}, "rev-vdW-DF2 against r²SCAN+rVV10": {"on_each_member's_sign": {"agree": 4, "disagree": 0}, "on_each_pair's_order": {"agree": 5, "disagree": 0, "too_close_to_tell": 1}, "mean_difference": -0.05, "mean_absolute_difference_as_percent_of_the_mean_size": 18.5, "mean_absolute_difference_in_changes_between_members_as_percent_of_their_mean_size": 47.9}, "HSE06+D3(BJ) against r²SCAN+rVV10": {"on_each_member's_sign": {"agree": 2, "disagree": 0}, "on_each_pair's_order": {"agree": 1, "disagree": 0}, "mean_difference": -0.01, "mean_absolute_difference_as_percent_of_the_mean_size": 25.5, "mean_absolute_difference_in_changes_between_members_as_percent_of_their_mean_size": 200.0}}}]}